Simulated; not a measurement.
{"material": "P6₃/mmc Dy(0001) on Pnma SnS(100)", "family": "metals on semiconductors and insulators", "design": {"substrate": "SnS", "film": "Dy", "fit": 1}, "method": "One abrupt interface between two stoichiometric slabs in vacuum, at 0 K, with the film strained to the substrate. Indices are on the axes of each space group's standard setting. Each crystal was relaxed beforehand in r²SCAN+rVV10 in VASP. The learned potential PET-MAD ranked its faces and endings, and with D3 chose the arrangement, and but for magnetic metals and some other magnets set the film's thinning and inner displacements and each slab's far face, which DFT holds as they are. r²SCAN+rVV10 in our DFT code (PAW, 480 eV, dipole correction) relaxed up to 6 Å on each side of the interface, and the same atoms of each slab alone, for up to three pairs of endings. The values are those of the pair with the highest work of separation less the cost of its two cuts, which is the potential's less what the bare slabs gain in DFT. Band edges are those of the unstrained bulk crystals in HSE06, plus any spin–orbit shift, lined up by the atoms' potentials in each slab's middle, and followed to the interface along any field there. The spin–orbit shifts of SnS are from r²SCAN in VASP.", "check_against_measurements": {"summary": "The barriers were compared with published measurements on 249 pairs, whatever face was measured and with a pair's two barriers related by its measured gap, and were 0.45 eV off for electrons and 0.53 for holes (root mean square), with the largest misses on wide gaps. Their differences between two substrates under one metal beat predicting none, though for electrons only narrowly without the gaps of over 5 eV, but those between two metals on one substrate didn't: they were 0.44 eV off against 0.38, though 70% of those measured at 0.2 eV or more had the right sign. The works were compared with those of 62 pairs, mostly from liquid drops on ceramics or glass and then raised by 28% (the median by which the solid metals' calculated surface energies exceed their liquids' measured surface tensions), and were 0.76 J/m² too high on average, most of all on nitrides, SiC and diamond, and their differences were worse than predicting none (1.04 against 0.54 J/m²). The dipole is unchecked. Where two metals' barriers were calculated to differ by 0.65 eV or more, the measured difference was typically a third of that, so a ranking of metals is the calculation's, and may not hold in real contacts. The 25 electron barriers that were calculated at 0.6 eV or less, with 1.5 eV or more for holes, were 0.5 eV too low on average. About a fifth of the library was added after this comparison: most of its magnets, ordered alloys and semimetals, every crystal of over 24 atoms, and those with Pr, Nd or a noble gas. Eleven electron barriers with those metals, seven of them Cr's, were then 0.77 eV off, or 0.43 without Cr on BN, which was 2.2 eV too low. Three more were stopped unfinished.", "properties": {"electron barrier": {"bar": "missed, with an error in a change of substrate of 0.63 eV, against a bar of 0.40 and 1.31 for predicting no change", "least_change_taken_as_resolved": "0.65 eV"}, "hole barrier": {"bar": "missed, with an error in a change of substrate of 0.80 eV, against a bar of 0.40 and 1.71 for predicting no change", "least_change_taken_as_resolved": "0.8 eV"}}, "failed": {"a barrier's change between two metals on one substrate": "an error of 0.44 eV, against a bar of 0.40 and 0.38 for predicting no change", "work of separation": "an error in a change of 1.04 J/m², against a bar of 0.45 and 0.54 for predicting no change"}}, "known_limit": "Against measurements of liquid metals on crystals with a gap, this method's works of separation did worse than predicting no change. They are those of ideal, clean faces, and can be many times the measured ones, above all on diamond, SiC and nitrides. Where our DFT code holds a lanthanide's 4f shell in the core, it uses pslibrary's PAW files with an added f projector. That projector was set by agreement with VASP, so a repeat in VASP isn't wholly independent.", "warnings": ["The 4f electrons of Dy are held in the core, as for a trivalent atom, by pslibrary's PAW files with an added f projector that was set by agreement with VASP.", "Nothing tests how far the two crystals would react in time, or whether this interface could be grown. Other faces, endings or oxygen contents can give very different values."], "caution": "Some of these results are doubtful; see the notes after them.", "substrate": {"formula": "SnS", "space_group": "Pnma", "lattice_lengths_A": [11.164, 3.962, 4.426], "face": "(100)", "cells_in_the_ending": 1, "outer_planes_before_relaxing": "Sn, S at 0.3 Å, S at 2.6 Å, Sn at 2.9 Å", "on_the_relaxed_bare_face": "each element's outermost atom lies at a depth of 0.0 Å for Sn and 0.4 Å for S", "hse06_gap_eV": 1.13, "r2scan_rvv10_gap_without_spin_orbit_coupling_eV": 1.05, "spin_orbit_coupling_included": true, "bare_ionisation_energy_eV": 4.7, "bare_electron_affinity_eV": 3.57}, "film": {"formula": "Dy", "space_group": "P6_3/mmc", "lattice_lengths_A": [3.62, 3.62, 5.563], "face": "(0001)", "cells_in_the_ending": 1, "outer_planes_before_relaxing": "Dy, Dy at 2.8 Å", "note": "The lattice lengths are the unstrained crystal's, and the bare levels the strained film's.", "bare_work_function_eV": 3.37}, "fit": "11 cells of Dy(0001) on 7 of SnS(100), with [14-50] along [012], in 122.8 Å² and 167 atoms; the film is strained by +1.3% and −2.9% in the plane and +0.7% along its normal", "values": {"electron_barrier_eV": 0.4, "hole_barrier_eV": 0.73, "work_of_separation_J_per_m2": 2.41, "shortest_distance_across_A": 2.57, "interface_dipole_eV": -0.59}, "standard_errors": {}, "definitions": {"electron_barrier_eV": "The substrate's conduction edge less the Fermi level.", "hole_barrier_eV": "The Fermi level less the substrate's valence edge.", "work_of_separation_J_per_m2": "The energy to part the interface into two relaxed slabs, with the film still strained.", "shortest_distance_across_A": "The shortest distance between an atom of the substrate and one of the film.", "interface_dipole_eV": "How far joining raises the film's levels against the substrate's, from where a common vacuum level puts them."}, "search": ["the learned potential PET-MAD, with D3's dispersion, relaxed 32 placings, and has a work of separation of 2.35 J/m² for this one", "SnS ends, before relaxing and in one cell of its face, in Sn, S at 0.3 Å, S at 2.6 Å, Sn at 2.9 Å", "Dy ends, before relaxing and in one cell of its face, in Dy, Dy at 2.8 Å", "the potential has no spin, and was given Y in place of Dy"], "other_endings": [], "bonding": "shortest distance across 2.57 Å (Dy–S, the film's atom first); contacts within 1.17 times their covalent radii and 0.7 Å of both atoms' shortest: Dy–S 17.9 per nm² at 2.57–2.94 Å, Dy–Sn 7.3 per nm² at 3.16–3.36 Å", "structure": {"cell_A": [[3.962, 8.852, 0.0], [-11.887, 4.426, 0.0], [0.0, 0.0, 48.0]], "symbols": "Sn S S Sn Sn S S Sn Sn S S Sn Sn S S Sn Sn S S Sn Sn S S Sn Sn S S Sn Sn S S Sn Sn S S Sn Sn S S Sn Sn S S Sn Sn S S Sn Sn S S Sn Sn S S Sn Sn S S Sn Sn S S Sn Sn S S Sn Sn S S Sn Sn S S Sn Sn S S Sn Sn S S Sn Sn S S Sn Sn S S Sn Sn S S Sn Sn S S Sn Sn S S Sn Sn S S Sn Sn S S Sn Dy Dy Dy Dy Dy Dy Dy Dy Dy Dy Dy Dy Dy Dy Dy Dy Dy Dy Dy Dy Dy Dy Dy Dy Dy Dy Dy Dy Dy Dy Dy Dy Dy Dy Dy Dy Dy Dy Dy Dy Dy Dy Dy Dy Dy Dy Dy Dy Dy Dy Dy Dy Dy Dy Dy", "substrate_atoms": 112, "positions_from_the_learned_potential_A": [[-4.96, 8.39, 7.06], [-6.94, 6.66, 7.43], [-4.96, 8.86, 9.63], [-6.94, 6.16, 9.98], [-4.95, 7.2, 12.67], [-6.93, 4.5, 13.02], [-4.95, 6.71, 15.27], [-6.93, 4.98, 15.61], [-4.95, 8.3, 18.26], [-6.93, 6.57, 18.6], [-4.95, 8.78, 20.85], [-6.93, 6.08, 21.19], [-4.91, 7.33, 23.84], [-6.94, 4.56, 24.21], [-5.35, 9.26, 27.61], [-7.43, 5.61, 26.59], [-8.92, 3.97, 7.06], [-6.94, 11.09, 7.43], [-8.92, 4.43, 9.63], [-6.94, 10.59, 9.98], [-4.95, 11.62, 12.67], [-6.93, 8.92, 13.02], [-4.95, 11.13, 15.27], [-6.93, 9.41, 15.61], [-8.91, 3.87, 18.26], [-6.93, 11.0, 18.6], [-8.91, 4.36, 20.85], [-6.93, 10.51, 21.19], [-4.97, 11.86, 23.41], [-6.86, 9.04, 24.13], [-10.11, 4.2, 28.08], [2.89, 6.46, 27.07], [-1.0, 8.39, 7.06], [-2.98, 6.66, 7.43], [-1.0, 8.86, 9.63], [-2.98, 6.16, 9.98], [-0.99, 7.2, 12.67], [-2.97, 4.5, 13.02], [-0.99, 6.71, 15.27], [-2.97, 4.98, 15.61], [-0.99, 8.3, 18.26], [-2.97, 6.57, 18.6], [-0.99, 8.78, 20.85], [-2.97, 6.08, 21.19], [-1.04, 7.54, 23.41], [-3.02, 4.51, 24.13], [-1.19, 8.88, 27.5], [-4.63, 6.85, 26.8], [-4.96, 3.97, 7.06], [-2.98, 11.09, 7.43], [-4.96, 4.43, 9.63], [-2.98, 10.59, 9.98], [-4.95, 2.77, 12.67], [-2.97, 8.92, 13.02], [-4.95, 2.28, 15.27], [-2.97, 9.41, 15.61], [-4.95, 3.87, 18.26], [-2.97, 11.0, 18.6], [-4.95, 4.36, 20.85], [-2.97, 10.51, 21.19], [-4.87, 2.86, 23.7], [-3.0, 9.03, 24.12], [-4.45, 3.74, 27.57], [-2.25, 10.98, 26.31], [-8.92, 8.39, 7.06], [0.99, 2.23, 7.43], [-8.92, 8.86, 9.63], [-10.91, 6.16, 9.98], [-8.91, 7.2, 12.67], [-10.9, 4.5, 13.02], [-8.91, 6.71, 15.27], [-10.9, 4.98, 15.61], [-8.91, 8.3, 18.26], [-10.9, 6.57, 18.6], [-8.91, 8.78, 20.85], [-10.9, 6.08, 21.19], [-8.68, 7.48, 23.48], [-10.91, 4.48, 24.13], [-9.2, 7.76, 28.3], [-10.35, 6.19, 26.14], [2.97, 8.39, 7.06], [0.99, 6.66, 7.43], [2.96, 8.86, 9.63], [0.98, 6.16, 9.98], [2.97, 7.2, 12.67], [0.99, 4.5, 13.02], [2.97, 6.71, 15.27], [0.99, 4.98, 15.61], [2.97, 8.3, 18.26], [0.99, 6.57, 18.6], [2.97, 8.78, 20.85], [0.99, 6.08, 21.19], [2.94, 7.25, 23.98], [0.99, 4.18, 24.5], [1.96, 8.83, 27.5], [0.18, 6.27, 25.8], [-1.0, 3.97, 7.06], [-2.98, 2.23, 7.43], [-1.0, 4.43, 9.63], [-2.98, 1.74, 9.98], [-0.99, 2.77, 12.67], [0.99, 8.92, 13.02], [-0.99, 2.28, 15.27], [0.99, 9.41, 15.61], [-0.99, 3.87, 18.26], [-2.97, 2.14, 18.6], [-0.99, 4.36, 20.85], [-2.97, 1.66, 21.19], [-1.24, 2.73, 23.82], [0.97, 9.03, 24.03], [-1.19, 5.23, 27.78], [-1.27, 2.4, 26.81], [-9.42, 5.86, 40.94], [-8.62, 3.94, 38.17], [-9.43, 5.84, 35.29], [-8.53, 3.82, 32.54], [-9.3, 5.77, 30.04], [-6.54, 3.85, 40.94], [-1.77, 10.78, 38.17], [-6.54, 3.83, 35.29], [-1.76, 10.74, 32.17], [-6.6, 3.81, 29.19], [-3.66, 1.84, 40.94], [1.11, 8.77, 38.17], [-3.66, 1.82, 35.29], [1.1, 8.72, 32.31], [-3.56, 1.75, 29.04], [-9.06, 9.48, 40.94], [-8.26, 7.56, 38.17], [-9.07, 9.47, 35.29], [-8.2, 7.63, 32.64], [-9.02, 9.7, 30.06], [-6.18, 7.47, 40.94], [-5.38, 5.55, 38.17], [-6.18, 7.45, 35.29], [-5.45, 5.53, 32.22], [-6.5, 7.46, 29.28], [-3.3, 5.46, 40.94], [-2.49, 3.54, 38.17], [-3.3, 5.44, 35.29], [-2.52, 3.48, 32.27], [-3.32, 5.4, 29.36], [-0.42, 3.45, 40.94], [0.39, 1.53, 38.17], [-0.42, 3.43, 35.29], [0.4, 1.61, 32.54], [-0.04, 3.53, 29.49], [3.18, 8.68, 40.94], [-7.9, 11.18, 38.17], [3.18, 8.66, 35.29], [-7.79, 11.3, 32.57], [3.44, 8.78, 29.65], [-5.82, 11.09, 40.94], [-5.02, 9.17, 38.17], [-5.82, 11.07, 35.29], [-5.02, 9.08, 32.39], [-5.87, 10.96, 29.56], [-2.94, 9.08, 40.94], [-2.13, 7.16, 38.17], [-2.94, 9.06, 35.29], [-2.13, 7.15, 32.26], [-3.12, 8.95, 29.21], [-0.06, 7.07, 40.94], [0.75, 5.15, 38.17], [-0.06, 7.05, 35.29], [0.67, 5.2, 32.46], [0.2, 7.13, 29.04]], "relaxed_positions_A": [[-4.96, 8.39, 7.06], [-6.94, 6.66, 7.43], [-4.96, 8.86, 9.63], [-6.94, 6.16, 9.98], [-4.95, 7.2, 12.67], [-6.93, 4.5, 13.02], [-4.95, 6.71, 15.27], [-6.93, 4.98, 15.61], [-4.95, 8.3, 18.26], [-6.93, 6.57, 18.6], [-4.95, 8.78, 20.85], [-6.93, 6.08, 21.19], [-4.88, 7.33, 23.85], [-6.96, 4.6, 24.16], [-5.38, 9.26, 27.63], [-7.34, 5.53, 26.62], [-8.92, 3.97, 7.06], [-6.94, 11.09, 7.43], [-8.92, 4.43, 9.63], [-6.94, 10.59, 9.98], [-4.95, 11.62, 12.67], [-6.93, 8.92, 13.02], [-4.95, 11.13, 15.27], [-6.93, 9.41, 15.61], [-8.91, 3.87, 18.26], [-6.93, 11.0, 18.6], [-8.91, 4.36, 20.85], [-6.93, 10.51, 21.19], [-4.96, 11.86, 23.4], [-6.84, 9.04, 24.17], [-10.11, 4.21, 28.14], [2.87, 6.44, 27.06], [-1.0, 8.39, 7.06], [-2.98, 6.66, 7.43], [-1.0, 8.86, 9.63], [-2.98, 6.16, 9.98], [-0.99, 7.2, 12.67], [-2.97, 4.5, 13.02], [-0.99, 6.71, 15.27], [-2.97, 4.98, 15.61], [-0.99, 8.3, 18.26], [-2.97, 6.57, 18.6], [-0.99, 8.78, 20.85], [-2.97, 6.08, 21.19], [-1.06, 7.54, 23.46], [-3.01, 4.5, 24.17], [-1.17, 8.88, 27.45], [-4.58, 6.87, 26.77], [-4.96, 3.97, 7.06], [-2.98, 11.09, 7.43], [-4.96, 4.43, 9.63], [-2.98, 10.59, 9.98], [-4.95, 2.77, 12.67], [-2.97, 8.92, 13.02], [-4.95, 2.28, 15.27], [-2.97, 9.41, 15.61], [-4.95, 3.87, 18.26], [-2.97, 11.0, 18.6], [-4.95, 4.36, 20.85], [-2.97, 10.51, 21.19], [-4.91, 2.86, 23.8], [-2.99, 9.06, 24.09], [-4.49, 3.8, 27.57], [-2.31, 11.02, 26.38], [-8.92, 8.39, 7.06], [0.99, 2.23, 7.43], [-8.92, 8.86, 9.63], [-10.91, 6.16, 9.98], [-8.91, 7.2, 12.67], [-10.9, 4.5, 13.02], [-8.91, 6.71, 15.27], [-10.9, 4.98, 15.61], [-8.91, 8.3, 18.26], [-10.9, 6.57, 18.6], [-8.91, 8.78, 20.85], [-10.9, 6.08, 21.19], [-8.63, 7.5, 23.48], [-10.89, 4.5, 24.14], [-9.23, 7.73, 28.31], [-10.26, 6.14, 26.14], [2.97, 8.39, 7.06], [0.99, 6.66, 7.43], [2.96, 8.86, 9.63], [0.98, 6.16, 9.98], [2.97, 7.2, 12.67], [0.99, 4.5, 13.02], [2.97, 6.71, 15.27], [0.99, 4.98, 15.61], [2.97, 8.3, 18.26], [0.99, 6.57, 18.6], [2.97, 8.78, 20.85], [0.99, 6.08, 21.19], [2.94, 7.26, 24.01], [1.01, 4.12, 24.57], [1.97, 8.8, 27.58], [0.14, 6.2, 25.85], [-1.0, 3.97, 7.06], [-2.98, 2.23, 7.43], [-1.0, 4.43, 9.63], [-2.98, 1.74, 9.98], [-0.99, 2.77, 12.67], [0.99, 8.92, 13.02], [-0.99, 2.28, 15.27], [0.99, 9.41, 15.61], [-0.99, 3.87, 18.26], [-2.97, 2.14, 18.6], [-0.99, 4.36, 20.85], [-2.97, 1.66, 21.19], [-1.27, 2.68, 23.84], [0.99, 9.02, 24.08], [-1.24, 5.26, 27.85], [-1.19, 2.31, 26.8], [-9.45, 5.87, 40.81], [-8.64, 3.94, 38.05], [-9.45, 5.85, 35.17], [-8.59, 3.78, 32.52], [-9.26, 5.78, 30.11], [-6.56, 3.85, 40.81], [-1.8, 10.78, 38.05], [-6.57, 3.84, 35.17], [-1.78, 10.75, 32.12], [-6.63, 3.8, 29.24], [-3.68, 1.84, 40.81], [1.08, 8.77, 38.05], [-3.69, 1.82, 35.17], [1.07, 8.72, 32.35], [-3.56, 1.77, 28.93], [-9.09, 9.49, 40.81], [-8.28, 7.57, 38.05], [-9.09, 9.47, 35.17], [-8.24, 7.63, 32.6], [-9.01, 9.67, 30.03], [-6.2, 7.48, 40.81], [-5.4, 5.55, 38.05], [-6.21, 7.46, 35.17], [-5.54, 5.53, 32.18], [-6.51, 7.41, 29.22], [-3.32, 5.46, 40.81], [-2.52, 3.54, 38.05], [-3.33, 5.44, 35.17], [-2.57, 3.47, 32.29], [-3.38, 5.41, 29.44], [-0.44, 3.45, 40.81], [0.36, 1.53, 38.05], [-0.44, 3.43, 35.17], [0.37, 1.64, 32.5], [-0.03, 3.52, 29.48], [3.16, 8.68, 40.81], [-7.92, 11.19, 38.05], [3.16, 8.66, 35.17], [-7.8, 11.32, 32.51], [3.47, 8.8, 29.72], [-5.84, 11.1, 40.81], [-5.04, 9.17, 38.05], [-5.85, 11.08, 35.17], [-5.05, 9.06, 32.41], [-5.85, 10.96, 29.57], [-2.96, 9.09, 40.81], [-2.16, 7.16, 38.05], [-2.97, 9.07, 35.17], [-2.17, 7.16, 32.27], [-3.12, 8.97, 29.14], [-0.08, 7.07, 40.81], [0.72, 5.15, 38.05], [-0.08, 7.05, 35.17], [0.63, 5.21, 32.42], [0.17, 7.15, 29.07]], "largest_force_eV_per_A": 0.035}, "notes_on_the_results": {"warnings": ["The joined cell has rearranged, moving an atom of S in SnS by 3.3 Å, and another search could end elsewhere.", "The crystals have begun to react or mix, and the values include that. These atoms have lost at least half of their shortest bonds to their own crystal, and are bonded to the other: 1 S of SnS (from Sn to Dy).", "The comparison with measurements had no search of the whole zone, and took every spin–orbit shift from r²SCAN, so it doesn't test how the edges of SnS are found here."]}, "run_times": ["structure search with the learned potential PET-MAD and D3 (167 atoms): 303 s on 16 vCPUs (Intel Xeon).", "r²SCAN+rVV10 potentials and edges of a bulk crystal in our DFT code (8 atoms): 8 s on 16 vCPUs (Intel Xeon).", "HSE06 band edges of a bulk crystal in our DFT code (8 atoms): 20 s on 16 vCPUs (Intel Xeon).", "r²SCAN+rVV10 relaxation of a slab in our DFT code, 3 runs (55 to 167 atoms): 68 to 924 s each on 16 vCPUs (AMD EPYC, Intel Xeon).", "r²SCAN+rVV10 single point of a slab in our DFT code (167 atoms): 495 s on 60 vCPUs (Intel Xeon).", "r²SCAN+rVV10 single point of a slab in our DFT code, 2 runs (55 to 112 atoms): 118 to 190 s each on 16 vCPUs (AMD EPYC).", "HSE06 band edges of SnS, at listed points and over the zone, in our DFT code (8 atoms): 13 s on 16 vCPUs (AMD EPYC)."]}